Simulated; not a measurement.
{"material": "Fm-3m Co₂FeSi(110) on Pnma GdGaO₃(001)", "family": "metals on semiconductors and insulators", "design": {"substrate": "GdGaO3", "film": "Co2FeSi", "fit": 1}, "method": "One abrupt interface between two stoichiometric slabs in vacuum, at 0 K, with the film strained to the substrate. Indices are on the axes of each space group's standard setting. Each crystal was relaxed beforehand in r²SCAN+rVV10 in VASP. The learned potential PET-MAD ranked its faces and endings, and with D3 chose the arrangement, and but for magnetic metals and some other magnets set the film's thinning and inner displacements and each slab's far face, which DFT holds as they are. r²SCAN+rVV10 in our DFT code (PAW, 480 eV, dipole correction) relaxed up to 6 Å on each side of the interface, and the same atoms of each slab alone, for up to three pairs of endings. The values are those of the pair with the highest work of separation less the cost of its two cuts, which is the potential's less what the bare slabs gain in DFT. Band edges are those of the unstrained bulk crystals in HSE06, plus any spin–orbit shift from r²SCAN in VASP, lined up by the atoms' potentials in each slab's middle, and followed to the interface along any field there.", "check_against_measurements": {"summary": "The barriers were compared with published measurements on 249 pairs, whatever face was measured and with a pair's two barriers related by its measured gap, and were 0.45 eV off for electrons and 0.53 for holes (root mean square), with the largest misses on wide gaps. Their differences between two substrates under one metal beat predicting none, though for electrons only narrowly without the gaps of over 5 eV, but those between two metals on one substrate didn't: they were 0.44 eV off against 0.38, though 70% of those measured at 0.2 eV or more had the right sign. The works were compared with those of 62 pairs, mostly from liquid drops on ceramics or glass and then raised by 28% (the median by which the solid metals' calculated surface energies exceed their liquids' measured surface tensions), and were 0.76 J/m² too high on average, most of all on nitrides, SiC and diamond, and their differences were worse than predicting none (1.04 against 0.54 J/m²). The dipole is unchecked. Where two metals' barriers were calculated to differ by 0.65 eV or more, the measured difference was typically a third of that, so a ranking of metals is the calculation's, and may not hold in real contacts. The 25 electron barriers that were calculated at 0.6 eV or less, with 1.5 eV or more for holes, were 0.5 eV too low on average. About a fifth of the library was added after this comparison: most of its magnets, ordered alloys and semimetals, every crystal of over 24 atoms, and those with Pr, Nd or a noble gas. Eleven electron barriers with those metals, seven of them Cr's, were then 0.77 eV off, or 0.43 without Cr on BN, which was 2.2 eV too low. Three more were stopped unfinished.", "properties": {"electron barrier": {"bar": "missed, with an error in a change of substrate of 0.63 eV, against a bar of 0.40 and 1.31 for predicting no change", "least_change_taken_as_resolved": "0.65 eV"}, "hole barrier": {"bar": "missed, with an error in a change of substrate of 0.80 eV, against a bar of 0.40 and 1.71 for predicting no change", "least_change_taken_as_resolved": "0.8 eV"}}, "failed": {"a barrier's change between two metals on one substrate": "an error of 0.44 eV, against a bar of 0.40 and 0.38 for predicting no change", "work of separation": "an error in a change of 1.04 J/m², against a bar of 0.45 and 0.54 for predicting no change"}}, "known_limit": "Against measurements of liquid metals on crystals with a gap, this method's works of separation did worse than predicting no change. They are those of ideal, clean faces, and can be many times the measured ones, above all on diamond, SiC and nitrides. Where our DFT code holds a lanthanide's 4f shell in the core, it uses pslibrary's PAW files with an added f projector. That projector was set by agreement with VASP, so a repeat in VASP isn't wholly independent.", "warnings": ["r²SCAN often makes a magnetic metal's moments too large, as it may Co₂FeSi's.", "The 4f electrons of Gd are held in the core, as for a trivalent atom, by pslibrary's PAW files with an added f projector that was set by agreement with VASP.", "Nothing tests how far the two crystals would react in time, or whether this interface could be grown. Other faces, endings or oxygen contents can give very different values."], "substrate": {"formula": "GdGaO3", "space_group": "Pnma", "lattice_lengths_A": [5.528, 7.578, 5.285], "face": "(001)", "cells_in_the_ending": 1, "outer_planes_before_relaxing": "O₂, O at 0.5 Å, Gd₂Ga₂ at 1.0 Å, O at 1.6 Å", "on_the_relaxed_bare_face": "each element's outermost atom lies at a depth of 0.0 Å for O, 0.8 Å for Gd and 0.9 Å for Ga", "hse06_gap_eV": 5.82, "r2scan_rvv10_gap_without_spin_orbit_coupling_eV": 4.77, "spin_orbit_coupling_included": true, "bare_ionisation_energy_eV": 7.56, "bare_electron_affinity_eV": 1.74}, "film": {"formula": "Co2FeSi", "space_group": "Fm-3m", "lattice_lengths_A": [5.587, 5.587, 5.587], "face": "(110)", "cells_in_the_ending": 1, "outer_planes_before_relaxing": "Co₂FeSi, Co₂FeSi at 2.0 Å", "on_the_relaxed_bare_face": "each element's outermost atom lies at a depth of 0.0 Å for Fe, 0.0 Å for Si and 0.2 Å for Co", "note": "The lattice lengths are the unstrained crystal's, and the bare levels the strained film's.", "bare_work_function_eV": 5.02}, "fit": "2 cells of Co₂FeSi(110) on 1 of GdGaO₃(001), with [001] along [100], in 41.9 Å² and 118 atoms; the film is strained by −1.1% and −4.1% in the plane and +2.8% along its normal", "values": {"electron_barrier_eV": 2.09, "hole_barrier_eV": 3.73, "work_of_separation_J_per_m2": 1.81, "shortest_distance_across_A": 1.91, "interface_dipole_eV": 1.18}, "standard_errors": {}, "definitions": {"electron_barrier_eV": "The substrate's conduction edge less the Fermi level.", "hole_barrier_eV": "The Fermi level less the substrate's valence edge.", "work_of_separation_J_per_m2": "The energy to part the interface into two relaxed slabs, with the film still strained.", "shortest_distance_across_A": "The shortest distance between an atom of the substrate and one of the film.", "interface_dipole_eV": "How far joining raises the film's levels against the substrate's, from where a common vacuum level puts them."}, "search": ["the learned potential PET-MAD, with D3's dispersion, relaxed 32 placings, and has a work of separation of 1.96 J/m² for this one", "GdGaO₃ ends, before relaxing and in one cell of its face, in O₂, O at 0.5 Å, Gd₂Ga₂ at 1.0 Å, O at 1.6 Å", "Co₂FeSi ends, before relaxing and in one cell of its face, in Co₂FeSi, Co₂FeSi at 2.0 Å", "the potential has no spin, and was given Y in place of Gd, Ni in place of Co and Cr in place of Fe", "in the search, magnetic Co₂FeSi kept its bulk's structure throughout"], "other_endings": [], "bonding": "shortest distance across 1.91 Å (Fe–O, the film's atom first); contacts within 1.17 times their covalent radii and 0.7 Å of both atoms' shortest: Fe–O 4.8 per nm² at 1.91 Å, Co–Gd 4.8 per nm² at 2.93–2.98 Å", "magnetism": ["bulk Co₂FeSi is ferromagnetic, with 1.5 µB on Co and 3.1 µB on Fe and 6.0 µB for each formula unit, which came lowest from 10 collinear starts in VASP's r²SCAN before it was relaxed, by 186 meV for each magnetic atom; longer and non-collinear orders weren't tried, and the real crystal's may differ", "in our DFT code's spheres, which differ from VASP's, its magnetic atoms nearest the interface have 1.2 to 1.5 µB on Co and 2.9 µB on Fe, against 1.4 µB on Co and 3.1 µB on Fe at the bare face; inside the slab they have 1.4 µB on Co and 3.0 µB on Fe", "with spins started as in the bulk, the joined cell has 67.7 µB, and its parts 67.9"], "moments_of_the_structures_atoms_bohr_magnetons": [0.0, 0.0, 0.0, -0.0, 0.0, 0.0, -0.0, 0.0, 0.0, 0.0, -0.0, -0.0, 0.0, -0.0, 0.0, 0.0, -0.0, 0.0, 0.0, 0.0, 0.0, 0.0, 0.0, 0.0, 0.0, 0.0, 0.0, 0.0, 0.0, 0.0, 0.0, 0.0, 0.0, 0.0, 0.0, 0.0, -0.0, -0.0, 0.0, 0.0, 0.0, 0.0, 0.0, 0.0, 0.0, 0.0, -0.0, 0.0, -0.0, -0.0, 0.0, 0.0, 0.0, 0.0, 0.0, 0.0, 0.0, -0.0, 0.0, 0.0, 0.01, 0.01, 0.01, -0.03, 0.0, 0.0, -0.01, 0.03, 0.05, 0.05, 1.51, 1.51, 3.05, -0.05, 1.45, 1.45, 2.98, -0.01, 1.45, 1.44, 3.02, -0.01, 1.45, 1.44, 3.0, -0.01, 1.32, 1.37, 2.95, -0.02, 1.44, 1.25, 2.87, -0.03, 1.51, 1.51, 3.05, -0.05, 1.45, 1.45, 2.98, -0.01, 1.45, 1.44, 3.02, -0.01, 1.44, 1.44, 3.0, -0.01, 1.32, 1.37, 2.96, -0.02, 1.54, 1.19, 2.87, -0.03], "structure": {"cell_A": [[5.528, 0.0, 0.0], [0.0, 7.578, 0.0], [0.0, 0.0, 43.2]], "symbols": "O O O Gd Ga Ga Gd O O O O O O Gd Ga Ga Gd O O O O O O Gd Ga Ga Gd O O O O O O Gd Ga Ga Gd O O O O O O Gd Ga Ga Gd O O O O O O Gd Ga Ga Gd O O O O O O Gd Ga Ga Gd O O O Co Co Fe Si Co Co Fe Si Co Co Fe Si Co Co Fe Si Co Co Fe Si Co Co Fe Si Co Co Fe Si Co Co Fe Si Co Co Fe Si Co Co Fe Si Co Co Fe Si Co Co Fe Si", "substrate_atoms": 70, "positions_from_the_learned_potential_A": [[1.83, 3.61, 6.82], [1.83, 0.18, 6.82], [0.12, 5.68, 7.24], [2.92, 1.9, 7.59], [0.16, 7.55, 7.72], [0.17, 3.82, 7.72], [2.43, 5.69, 7.63], [5.22, 1.9, 7.91], [3.9, 4.18, 8.67], [3.9, 7.19, 8.67], [1.07, 4.14, 9.38], [1.08, 7.22, 9.38], [2.54, 1.89, 9.73], [5.15, 5.68, 10.16], [2.78, 7.57, 10.28], [2.78, 3.8, 10.28], [0.34, 1.89, 10.39], [2.97, 5.68, 10.84], [4.41, 3.35, 11.34], [4.41, 0.44, 11.34], [1.66, 3.4, 11.87], [1.66, 0.39, 11.87], [0.17, 5.68, 12.39], [3.11, 1.89, 12.83], [0.0, 0.0, 12.92], [0.0, 3.79, 12.92], [2.42, 5.68, 13.01], [5.36, 1.89, 13.45], [3.87, 4.18, 13.97], [3.87, 7.19, 13.97], [1.11, 4.18, 14.51], [1.11, 7.19, 14.51], [2.6, 1.89, 15.03], [5.18, 5.68, 15.47], [2.76, 0.0, 15.56], [2.76, 3.79, 15.56], [0.35, 1.89, 15.65], [2.93, 5.68, 16.09], [4.42, 3.4, 16.61], [4.42, 0.39, 16.61], [1.66, 3.4, 17.16], [1.66, 0.39, 17.16], [0.17, 5.68, 17.68], [3.11, 1.89, 18.12], [0.0, 0.0, 18.2], [0.0, 3.79, 18.2], [2.42, 5.68, 18.29], [5.36, 1.89, 18.73], [3.85, 4.19, 19.22], [3.85, 7.17, 19.22], [1.1, 4.2, 19.82], [1.1, 7.17, 19.82], [2.56, 1.89, 20.31], [5.17, 5.69, 20.72], [2.77, 0.01, 20.83], [2.77, 3.78, 20.83], [0.36, 1.9, 20.91], [2.97, 5.68, 21.37], [4.46, 3.43, 21.77], [4.47, 0.35, 21.76], [1.67, 3.42, 22.49], [1.67, 0.36, 22.49], [0.24, 5.68, 23.01], [3.07, 1.9, 23.52], [5.47, 0.02, 23.39], [5.46, 3.77, 23.39], [2.48, 5.69, 23.51], [5.35, 1.89, 23.89], [3.79, 4.01, 24.31], [3.79, 7.36, 24.3], [2.37, 3.78, 36.38], [5.14, 3.78, 36.38], [0.99, 5.68, 36.38], [3.75, 5.68, 36.38], [5.14, 5.68, 34.35], [2.37, 5.68, 34.35], [3.75, 3.78, 34.35], [0.99, 3.78, 34.35], [2.37, 3.78, 32.32], [5.14, 3.78, 32.32], [0.99, 5.68, 32.32], [3.75, 5.68, 32.32], [5.14, 5.68, 30.29], [2.37, 5.68, 30.29], [3.75, 3.78, 30.29], [0.99, 3.78, 30.29], [2.37, 3.78, 28.26], [5.14, 3.78, 28.26], [0.99, 5.68, 28.26], [3.75, 5.68, 28.26], [5.14, 5.68, 26.23], [2.37, 5.68, 26.23], [3.75, 3.78, 26.23], [0.99, 3.78, 26.23], [2.37, 7.57, 36.38], [5.14, 7.57, 36.38], [0.99, 1.89, 36.38], [3.75, 1.89, 36.38], [5.14, 1.89, 34.35], [2.37, 1.89, 34.35], [3.75, 7.57, 34.35], [0.99, 7.57, 34.35], [2.37, 7.57, 32.32], [5.14, 7.57, 32.32], [0.99, 1.89, 32.32], [3.75, 1.89, 32.32], [5.14, 1.89, 30.29], [2.37, 1.89, 30.29], [3.75, 7.57, 30.29], [0.99, 7.57, 30.29], [2.37, 7.57, 28.26], [5.14, 7.57, 28.26], [0.99, 1.89, 28.26], [3.75, 1.89, 28.26], [5.14, 1.89, 26.23], [2.37, 1.89, 26.23], [3.75, 7.57, 26.23], [0.99, 7.57, 26.23]], "relaxed_positions_A": [[1.83, 3.61, 6.82], [1.83, 0.18, 6.82], [0.12, 5.68, 7.24], [2.92, 1.9, 7.59], [0.16, 7.55, 7.72], [0.17, 3.82, 7.72], [2.43, 5.69, 7.63], [5.22, 1.9, 7.91], [3.9, 4.18, 8.67], [3.9, 7.19, 8.67], [1.07, 4.14, 9.38], [1.08, 7.22, 9.38], [2.54, 1.89, 9.73], [5.15, 5.68, 10.16], [2.78, 7.57, 10.28], [2.78, 3.8, 10.28], [0.34, 1.89, 10.39], [2.97, 5.68, 10.84], [4.41, 3.35, 11.34], [4.41, 0.44, 11.34], [1.66, 3.4, 11.87], [1.66, 0.39, 11.87], [0.17, 5.68, 12.39], [3.11, 1.89, 12.83], [0.0, 0.0, 12.92], [0.0, 3.79, 12.92], [2.42, 5.68, 13.01], [5.36, 1.89, 13.45], [3.87, 4.18, 13.97], [3.87, 7.19, 13.97], [1.11, 4.18, 14.51], [1.11, 7.19, 14.51], [2.6, 1.89, 15.03], [5.18, 5.68, 15.47], [2.76, 0.0, 15.56], [2.76, 3.79, 15.56], [0.35, 1.89, 15.65], [2.93, 5.68, 16.09], [4.42, 3.4, 16.61], [4.42, 0.39, 16.61], [1.66, 3.4, 17.16], [1.66, 0.39, 17.16], [0.17, 5.68, 17.68], [3.11, 1.89, 18.12], [0.0, 0.0, 18.2], [0.0, 3.79, 18.2], [2.42, 5.68, 18.29], [5.36, 1.89, 18.73], [3.87, 4.18, 19.24], [3.87, 7.19, 19.24], [1.12, 4.18, 19.8], [1.12, 7.19, 19.8], [2.58, 1.89, 20.33], [5.18, 5.68, 20.75], [2.77, 0.01, 20.86], [2.77, 3.78, 20.86], [0.35, 1.89, 20.91], [2.94, 5.68, 21.37], [4.46, 3.44, 21.78], [4.46, 0.35, 21.78], [1.64, 3.41, 22.51], [1.64, 0.37, 22.51], [0.23, 5.68, 23.06], [3.01, 1.89, 23.65], [5.44, 0.03, 23.39], [5.44, 3.76, 23.4], [2.47, 5.68, 23.59], [5.33, 1.89, 24.02], [3.8, 4.02, 24.3], [3.8, 7.34, 24.3], [2.37, 3.79, 36.44], [5.13, 3.79, 36.44], [0.98, 5.68, 36.44], [3.75, 5.68, 36.44], [5.13, 5.68, 34.4], [2.37, 5.68, 34.4], [3.75, 3.79, 34.4], [0.98, 3.79, 34.4], [2.37, 3.79, 32.37], [5.13, 3.79, 32.37], [0.98, 5.68, 32.37], [3.75, 5.68, 32.37], [5.12, 5.68, 30.41], [2.37, 5.68, 30.4], [3.75, 3.78, 30.37], [0.98, 3.79, 30.36], [2.39, 3.78, 28.42], [5.1, 3.78, 28.37], [0.96, 5.68, 28.44], [3.75, 5.68, 28.35], [5.21, 5.68, 26.49], [2.3, 5.68, 26.57], [3.71, 3.83, 26.2], [1.05, 3.78, 26.42], [2.37, 7.58, 36.44], [5.13, 7.58, 36.44], [0.98, 1.89, 36.44], [3.75, 1.89, 36.44], [5.13, 1.89, 34.4], [2.37, 1.89, 34.4], [3.75, 7.58, 34.4], [0.98, 7.58, 34.4], [2.37, 7.58, 32.37], [5.13, 7.58, 32.37], [0.98, 1.89, 32.37], [3.75, 1.89, 32.37], [5.13, 1.89, 30.39], [2.35, 1.89, 30.38], [3.75, 7.58, 30.37], [0.98, 7.58, 30.36], [2.4, 7.58, 28.42], [5.1, 7.59, 28.37], [0.95, 1.89, 28.37], [3.77, 1.89, 28.3], [5.19, 1.89, 26.28], [2.36, 1.89, 26.51], [3.71, 7.54, 26.2], [1.05, 7.58, 26.42]], "largest_force_eV_per_A": 0.087}, "run_times": ["structure search with the learned potential PET-MAD and D3 (118 atoms): 341 s on 16 vCPUs (AMD EPYC).", "r²SCAN+rVV10 potentials and edges of a bulk crystal in our DFT code (20 atoms): 6 s on 16 vCPUs (AMD EPYC).", "HSE06 band edges of a bulk crystal in our DFT code (20 atoms): 21 s on 60 vCPUs (AMD EPYC).", "r²SCAN+rVV10 relaxation of a slab in our DFT code, 3 runs (70 to 118 atoms): 107 to 3,829 s each on 16 vCPUs (AMD EPYC, Intel Xeon).", "r²SCAN+rVV10 single point of a slab in our DFT code (118 atoms): 775 s on 60 vCPUs (Intel Xeon).", "r²SCAN+rVV10 single point of a slab in our DFT code (70 atoms): 328 s on 16 vCPUs (Intel Xeon).", "r²SCAN+rVV10 relaxation of a slab in our DFT code (48 atoms): 206 s on 16 vCPUs (AMD EPYC).", "r²SCAN+rVV10 single point of a slab in our DFT code (48 atoms): 101 s on 16 vCPUs (AMD EPYC)."]}